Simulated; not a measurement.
{"formula": "Mg4IrPd3", "space_group": "P4/mmm", "property": "orbital make-up of the electronic states", "method": {"name": "r²SCAN, with Löwdin's projections of the states", "program": "our DFT code", "known_error": "In our tests on 61 crystals, our DFT code and VASP agreed within 0.05 eV on a centre and 1 point on a share nine times in ten, but another choice of orbitals often changes a share by 10 to 60% of itself, and typically moves a centre by 0.1 eV, or by 0.3 for an early metal's d and 0.7 for a metal's p."}, "notes": ["Our DFT code projects the states on free atoms' orbitals, made orthogonal by Löwdin's method, and our own script averages over energy, so counts and shares are approximate.", "A shell's centre is the mean energy of the middle 80% of its filled states, over all its element's atoms, and its marks are the means around their 10% and 90% points. Its count includes its share of the bonds, so a formally empty shell has one too.", "Energies are from the Fermi level, and states are counted down to −12 eV. A shell may have gaps between its marks, so its centre is a mean and needn't be a level. Weight in a distant band can pull a mark far out, and the centre too.", "Densities of states are of both spins, and are converged to about 5%, except beside narrow peaks and in dips. Those at the Fermi level are averaged over about 0.1 eV, so beside a steep edge they take in its tail.", "These states are calculated without spin–orbit coupling, which would split Ir 5d."], "caution": "Some of these results are doubtful; see the notes after them.", "values": {"filled_shells": {"Ir 5d": {"electrons_per_atom": 8.7, "centre_eV": -2.19, "lower_mark_eV": -4.1, "upper_mark_eV": -1.2}, "Pd 4d": {"electrons_per_atom": 9.6, "centre_eV": -3.27, "lower_mark_eV": -4.5, "upper_mark_eV": -2.0}}, "states_at_the_fermi_level_per_eV_per_atom": 0.24, "mean_states_per_eV_per_atom_in_ranges_from_the_fermi_level": {"−1.5 to 0 eV": 0.39, "−0.3 to 0 eV": 0.21, "0 to 0.3 eV": 0.29, "0 to 1.5 eV": 0.31}, "shares_at_the_fermi_level_percent": {"Pd 4d": 21, "Ir 5d": 10, "the rest": 69}, "states_at_the_fermi_level_per_eV_per_atom_of_its_element": {"Ir 5d": 0.2, "Pd 4d": 0.13}}, "structure": {"cell": {"a": 4.432, "c": 6.246}, "sites": [["Mg", "4i", 0, 0.5, 0.2449], ["Ir", "1a", 0, 0, 0], ["Pd", "1b", 0, 0, 0.5], ["Pd", "1c", 0.5, 0.5, 0], ["Pd", "1d", 0.5, 0.5, 0.5]], "relaxed_in": "r²SCAN", "starting_structure": "a guess, made by putting other elements into another crystal's structure, and relaxing or resizing it with learned potentials"}, "ground_state": {"method": "r²SCAN", "program": "our DFT code", "energy_above_hull_meV_per_atom": 0, "magnetic_order": "none"}, "notes_on_the_results": {"notes": ["Within 1.5 eV of the Fermi level the density of states, per eV and atom and averaged over about 0.1 eV, is highest (1.15) at the lower end of that range. Within 1.5 eV of the Fermi level it is lowest (0.20) at −0.25 eV.", "The rest of the states lies in shells that aren't named, such as most elements' outer s, or in no orbital, as between the atoms. At the Fermi level it is so large that the named shells are a poor description. Most metals' empty p shells aren't projected on, so their neighbours' counts and shares take in part of that weight.", "The remaining notes are on the crystal's structure and ground state.", "Learned potentials relaxed some other structures of this formula and put them higher, and DFT didn't calculate them, so one may still be lower."]}, "run_times": {"this_property": ["Our DFT code, r²SCAN single point with density of states (8 atoms, 384 k-points, 2,475-point k-mesh for the density of states): 13 s on 16 vCPUs (AMD EPYC)."]}}